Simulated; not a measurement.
{"material": "Pnma Sb₂S₃(100) on I-42m Cu₂HgGeS₄(001)", "family": "junctions of semiconductors and insulators", "design": {"substrate": "Cu2HgGeS4", "film": "Sb2S3", "fit": 1}, "method": "One abrupt interface between two stoichiometric slabs in vacuum, at 0 K, with the film strained to the substrate. Indices are on the axes of each space group's standard setting. Each crystal was relaxed beforehand in r²SCAN+rVV10 in VASP. The learned potential PET-MAD ranked its faces and endings, and with D3 chose the arrangement, and but for magnetic metals and some other magnets set the film's thinning and inner displacements and each slab's far face, which DFT holds as they are. r²SCAN+rVV10 in our DFT code (PAW, 480 eV, dipole correction) relaxed up to 6 Å on each side of the interface, and the same atoms of each slab alone, for up to three pairs of endings. The values are those of the pair with the highest work of separation less the cost of its two cuts, which is the potential's less what the bare slabs gain in DFT. Band edges are those of the unstrained bulk crystals in HSE06, plus any spin–orbit shift from r²SCAN in VASP, lined up by the atoms' potentials in each slab's middle, and followed to the interface along any field there.", "check_against_measurements": {"summary": "The valence offsets were compared with published measurements on 103 pairs, whatever face was measured, and the conduction offsets on 40, many of them derived from measured gaps. They were 0.91 and 0.93 eV off (root mean square). Half of the valence offsets were within 0.38 eV, but 19 missed by over 1 eV, and the worst by 3.9 eV. Sorted afterwards, those with a face that is said to be made neutral by a partly filled plane, or with a warning of a field, did no better than predicting no change, and those with a gap of over 6 eV were about 1.2 eV off. The work and the dipole are unchecked. About a fifth of the library was added after this comparison: most of its magnets, ordered alloys and semimetals, every crystal of over 24 atoms, and those with Pr, Nd or a noble gas.", "properties": {"valence offset": {"bar": "missed, with a mean error in a change of 0.92 eV, against a bar of 0.35 and 1.76 for predicting no change", "least_change_taken_as_resolved": "0.95 eV"}, "conduction offset": {"bar": "missed, with a mean error in a change of 0.70 eV, against a bar of 0.35 and 1.42 for predicting no change", "least_change_taken_as_resolved": "0.95 eV"}}}, "warnings": ["Spin–orbit coupling may close or invert Cu₂HgGeS₄'s gap, which these edges don't allow for, so they may be out by a few tenths of an eV.", "Nothing tests how far the two crystals would react in time, or whether this interface could be grown. Other faces, endings or oxygen contents can give very different values."], "caution": "Some of these results are doubtful; see the notes after them.", "substrate": {"formula": "Cu2HgGeS4", "space_group": "I-42m", "lattice_lengths_A": [5.491, 5.491, 10.44], "face": "(001)", "cells_in_the_ending": 1, "outer_planes_before_relaxing": "Cu, S₂ at 1.2 Å, HgGe at 2.6 Å (the cut goes through a plane of Cu₂, and leaves it partly filled, with Cu)", "on_the_relaxed_bare_face": "each element's outermost atom lies at a depth of 0.0 Å for Cu, 0.1 Å for S, 1.5 Å for Hg and 1.6 Å for Ge", "hse06_gap_eV": 1.08, "r2scan_rvv10_gap_without_spin_orbit_coupling_eV": 0.31, "spin_orbit_coupling_included": true, "bare_ionisation_energy_eV": 5.48, "bare_electron_affinity_eV": 4.4}, "film": {"formula": "Sb2S3", "space_group": "Pnma", "lattice_lengths_A": [11.443, 3.839, 11.22], "face": "(100)", "cells_in_the_ending": 1, "outer_planes_before_relaxing": "S, SbS at 0.8 Å, SbS at 1.9 Å, SbS at 2.8 Å", "on_the_relaxed_bare_face": "each element's outermost atom lies at a depth of 0.0 Å for S and 0.7 Å for Sb", "note": "The lattice lengths are the unstrained crystal's, and the bare levels the strained film's.", "hse06_gap_eV": 1.78, "r2scan_rvv10_gap_without_spin_orbit_coupling_eV": 1.47, "spin_orbit_coupling_included": true, "bare_ionisation_energy_eV": 5.82, "bare_electron_affinity_eV": 4.03}, "fit": "2 cells of Sb₂S₃(100) on 3 of Cu₂HgGeS₄(001), with [010] along [110], in 90.5 Å² and 200 atoms; the film is strained by +3.8% and +1.1% in the plane and −1.6% along its normal", "values": {"valence_offset_eV": -0.8, "conduction_offset_eV": -0.1, "work_of_separation_J_per_m2": 0.32, "shortest_distance_across_A": 2.28, "interface_dipole_eV": -0.47, "alignment": "between types I and II, as the two conduction edges are nearly level"}, "standard_errors": {}, "definitions": {"valence_offset_eV": "The film's valence edge less the substrate's.", "conduction_offset_eV": "The film's conduction edge less the substrate's.", "work_of_separation_J_per_m2": "The energy to part the interface into two relaxed slabs, with the film still strained.", "shortest_distance_across_A": "The shortest distance between an atom of the substrate and one of the film.", "interface_dipole_eV": "How far joining raises the film's levels against the substrate's, from where a common vacuum level puts them."}, "search": ["the learned potential PET-MAD, with D3's dispersion, relaxed 32 placings, and has a work of separation of 0.36 J/m² for this one", "Cu₂HgGeS₄ ends, before relaxing and in one cell of its face, in Cu, S₂ at 1.2 Å, HgGe at 2.6 Å (the cut goes through a plane of Cu₂, and leaves it partly filled, with Cu)", "Sb₂S₃ ends, before relaxing and in one cell of its face, in S, SbS at 0.8 Å, SbS at 1.9 Å, SbS at 2.8 Å"], "other_endings": [], "bonding": "shortest distance across 2.28 Å (S–Cu, the film's atom first); contacts within 1.17 times their covalent radii and 0.7 Å of both atoms' shortest: S–Cu 2.2 per nm² at 2.28–2.33 Å", "structure": {"cell_A": [[5.491, 5.491, 0.0], [-10.982, 5.491, 0.0], [0.0, 0.0, 61.44]], "symbols": "Cu S S Hg Ge S S Cu Cu S S Hg Ge S S Cu Cu S S Hg Ge S S Cu Cu S S Hg Ge S S Cu Cu S S Hg Ge S S Cu Cu S S Hg Ge S S Cu Cu S S Hg Ge S S Cu Cu S S Hg Ge S S Cu Cu S S Hg Ge S S Cu Cu S S Hg Ge S S Cu Cu S S Hg Ge S S Cu Cu S S Hg Ge S S Cu Cu S S Hg Ge S S Cu Cu S S Hg Ge S S Cu Cu S S Hg Ge S S Cu S Sb S S Sb Sb S S Sb S S Sb S S Sb Sb S S Sb S S Sb S S Sb Sb S S Sb S S Sb S S Sb Sb S S Sb S S Sb S S Sb Sb S S Sb S S Sb S S Sb Sb S S Sb S S Sb S S Sb Sb S S Sb S S Sb S S Sb Sb S S Sb S", "substrate_atoms": 120, "positions_from_the_learned_potential_A": [[-5.49, 2.76, 6.84], [-1.65, 6.93, 6.97], [-3.82, 9.56, 6.97], [-5.49, 5.49, 8.31], [-2.75, 8.24, 8.44], [-4.0, 6.99, 9.83], [-6.98, 3.99, 9.83], [-2.74, 5.49, 11.0], [-5.49, 8.23, 11.02], [-4.26, 9.75, 12.21], [-1.24, 6.73, 12.21], [-2.75, 8.24, 13.62], [-5.49, 5.49, 13.62], [-6.73, 4.26, 15.03], [-4.26, 6.73, 15.03], [-5.49, 8.24, 16.23], [-2.75, 5.49, 16.23], [-1.51, 7.0, 17.43], [-3.98, 9.47, 17.43], [-5.49, 5.49, 18.84], [-2.75, 8.24, 18.84], [-3.98, 7.0, 20.25], [-7.0, 3.98, 20.25], [-2.75, 5.49, 21.45], [-5.49, 8.24, 21.45], [-4.26, 9.75, 22.65], [-1.24, 6.73, 22.65], [-2.75, 8.24, 24.06], [-5.49, 5.49, 24.06], [-6.73, 4.26, 25.47], [-4.26, 6.73, 25.47], [-5.5, 8.23, 26.66], [-2.76, 5.48, 26.66], [-1.51, 7.0, 27.8], [-4.05, 9.51, 27.84], [-5.55, 5.47, 29.35], [-2.8, 8.22, 29.19], [-3.88, 6.87, 30.57], [-7.22, 4.07, 30.6], [-5.45, 8.04, 31.61], [-5.49, 8.25, 6.84], [-7.14, 6.93, 6.97], [1.67, 4.07, 6.97], [5.49, 5.49, 8.31], [2.75, 2.75, 8.44], [1.49, 1.5, 9.83], [-6.98, 9.48, 9.83], [-8.23, 5.49, 11.0], [0.0, 2.74, 11.02], [1.24, 4.26, 12.21], [-6.73, 6.73, 12.21], [2.75, 2.75, 13.62], [0.0, 0.0, 13.62], [4.26, 4.26, 15.03], [1.24, 1.24, 15.03], [0.0, 2.75, 16.23], [-8.24, 5.49, 16.23], [-7.0, 7.0, 17.43], [1.51, 3.98, 17.43], [0.0, 0.0, 18.84], [2.75, 2.75, 18.84], [1.51, 1.51, 20.25], [3.98, 3.98, 20.25], [-8.24, 5.49, 21.45], [-0.0, 2.75, 21.45], [1.24, 4.26, 22.65], [-6.73, 6.73, 22.65], [2.75, 2.75, 24.06], [0.0, 0.0, 24.06], [4.26, 4.26, 25.47], [1.24, 1.24, 25.47], [0.01, 2.75, 26.7], [-8.24, 5.49, 26.68], [-7.0, 7.0, 27.85], [1.53, 3.98, 27.9], [-5.46, 10.95, 29.5], [-8.17, 8.24, 29.33], [-9.31, 6.95, 30.81], [-6.99, 9.43, 30.82], [0.0, 2.77, 30.87], [0.0, 2.76, 6.84], [-1.65, 1.44, 6.97], [-3.82, 4.07, 6.97], [-0.0, 5.49, 8.31], [-2.75, 2.75, 8.44], [1.49, 6.99, 9.83], [-1.49, 3.99, 9.83], [2.75, 5.49, 11.0], [0.0, 8.23, 11.02], [-4.26, 4.26, 12.21], [-1.24, 1.24, 12.21], [-2.75, 2.75, 13.62], [-0.0, 5.49, 13.62], [-1.24, 4.26, 15.03], [1.24, 6.73, 15.03], [-5.49, 2.75, 16.23], [2.75, 5.49, 16.23], [-1.51, 1.51, 17.43], [-3.98, 3.98, 17.43], [-0.0, 5.49, 18.84], [-2.75, 2.75, 18.84], [1.51, 7.0, 20.25], [-1.51, 3.98, 20.25], [2.75, 5.49, 21.45], [-5.49, 2.75, 21.45], [-4.26, 4.26, 22.65], [-1.24, 1.24, 22.65], [-2.75, 2.75, 24.06], [-0.0, 5.49, 24.06], [-1.24, 4.26, 25.47], [1.24, 6.73, 25.47], [-0.0, 8.23, 26.64], [2.76, 5.5, 26.69], [-1.46, 1.47, 27.89], [-4.01, 3.99, 27.81], [0.01, 5.56, 29.27], [-2.77, 2.75, 29.19], [1.55, 7.01, 30.65], [-1.64, 4.09, 30.61], [-5.4, 3.06, 31.28], [3.69, 4.18, 54.6], [-7.48, 7.1, 53.95], [0.26, 4.87, 53.89], [-7.53, 4.42, 52.9], [2.44, 5.44, 52.76], [-1.78, 6.9, 52.0], [-8.08, 7.71, 51.67], [0.54, 7.33, 51.01], [-8.22, 5.1, 50.65], [-2.83, 7.96, 50.01], [2.61, 5.27, 48.99], [-0.0, 5.15, 48.35], [-7.74, 7.37, 48.08], [0.1, 7.78, 47.3], [3.72, 4.15, 47.04], [-2.94, 8.1, 46.35], [0.67, 4.47, 46.09], [-7.96, 4.88, 45.31], [0.75, 7.08, 45.04], [-1.84, 6.98, 44.39], [3.65, 4.23, 43.37], [-7.48, 7.08, 42.74], [0.28, 4.88, 42.47], [-7.57, 4.47, 41.68], [2.54, 5.36, 41.42], [-1.78, 6.89, 40.73], [-8.14, 7.77, 40.47], [0.49, 7.37, 39.69], [-8.23, 5.16, 39.41], [-2.88, 8.01, 38.78], [2.6, 5.22, 37.76], [0.0, 5.07, 37.19], [-7.71, 7.33, 36.72], [0.11, 7.8, 36.14], [3.67, 4.19, 35.76], [-3.05, 8.17, 34.97], [0.67, 4.47, 34.88], [-8.03, 4.87, 33.88], [0.8, 7.01, 33.95], [-1.79, 6.91, 33.17], [0.94, 1.44, 54.6], [-4.73, 9.85, 53.95], [-2.48, 2.12, 53.89], [-4.78, 7.16, 52.9], [-0.31, 2.69, 52.76], [-4.52, 4.16, 52.0], [-5.33, 10.46, 51.67], [-2.21, 4.59, 51.01], [-5.48, 7.85, 50.65], [-5.58, 5.21, 50.01], [-0.13, 2.52, 48.99], [-2.75, 2.4, 48.35], [-5.0, 10.12, 48.08], [-2.65, 5.03, 47.3], [0.97, 1.4, 47.04], [-5.69, 5.35, 46.35], [-2.07, 1.72, 46.09], [-5.21, 7.62, 45.31], [-1.99, 4.34, 45.04], [-4.58, 4.24, 44.39], [0.9, 1.49, 43.37], [-4.74, 9.83, 42.74], [-2.47, 2.13, 42.47], [-4.83, 7.21, 41.68], [-0.2, 2.61, 41.42], [-4.53, 4.15, 40.73], [-5.39, 10.52, 40.47], [-2.25, 4.62, 39.69], [-5.49, 7.9, 39.41], [-5.63, 5.27, 38.78], [-0.1, 2.5, 37.72], [-2.82, 2.44, 37.12], [-5.0, 10.11, 36.75], [-2.66, 4.98, 36.12], [0.97, 1.4, 35.74], [-5.84, 5.43, 34.96], [-2.09, 1.68, 34.89], [-5.34, 7.74, 33.86], [-2.02, 4.37, 33.83], [-4.57, 4.25, 33.1]], "relaxed_positions_A": [[-5.49, 2.76, 6.84], [-1.65, 6.93, 6.97], [-3.82, 9.56, 6.97], [-5.49, 5.49, 8.31], [-2.75, 8.24, 8.44], [-4.0, 6.99, 9.83], [-6.98, 3.99, 9.83], [-2.74, 5.49, 11.0], [-5.49, 8.23, 11.02], [-4.26, 9.75, 12.21], [-1.24, 6.73, 12.21], [-2.75, 8.24, 13.62], [-5.49, 5.49, 13.62], [-6.73, 4.26, 15.03], [-4.26, 6.73, 15.03], [-5.49, 8.24, 16.23], [-2.75, 5.49, 16.23], [-1.51, 7.0, 17.43], [-3.98, 9.47, 17.43], [-5.49, 5.49, 18.84], [-2.75, 8.24, 18.84], [-3.98, 7.0, 20.25], [-7.0, 3.98, 20.25], [-2.75, 5.49, 21.45], [-5.49, 8.24, 21.45], [-4.26, 9.75, 22.65], [-1.24, 6.73, 22.65], [-2.75, 8.24, 24.06], [-5.49, 5.49, 24.06], [-6.73, 4.26, 25.47], [-4.26, 6.73, 25.47], [-5.5, 8.22, 26.66], [-2.75, 5.49, 26.65], [-1.51, 7.0, 27.82], [-4.05, 9.51, 27.85], [-5.55, 5.46, 29.33], [-2.8, 8.22, 29.19], [-3.88, 6.87, 30.59], [-7.24, 4.07, 30.62], [-5.46, 8.06, 31.6], [-5.49, 8.25, 6.84], [-7.14, 6.93, 6.97], [1.67, 4.07, 6.97], [5.49, 5.49, 8.31], [2.75, 2.75, 8.44], [1.49, 1.5, 9.83], [-6.98, 9.48, 9.83], [-8.23, 5.49, 11.0], [0.0, 2.74, 11.02], [1.24, 4.26, 12.21], [-6.73, 6.73, 12.21], [2.75, 2.75, 13.62], [0.0, 0.0, 13.62], [4.26, 4.26, 15.03], [1.24, 1.24, 15.03], [0.0, 2.75, 16.23], [-8.24, 5.49, 16.23], [-7.0, 7.0, 17.43], [1.51, 3.98, 17.43], [0.0, 0.0, 18.84], [2.75, 2.75, 18.84], [1.51, 1.51, 20.25], [3.98, 3.98, 20.25], [-8.24, 5.49, 21.45], [0.0, 2.75, 21.45], [1.24, 4.26, 22.65], [-6.73, 6.73, 22.65], [2.75, 2.75, 24.06], [0.0, 0.0, 24.06], [4.26, 4.26, 25.47], [1.24, 1.24, 25.47], [0.01, 2.75, 26.7], [-8.25, 5.48, 26.68], [-7.0, 7.0, 27.86], [1.54, 3.98, 27.91], [-5.46, 10.95, 29.49], [-8.17, 8.24, 29.33], [-9.3, 6.96, 30.82], [-7.01, 9.45, 30.84], [0.01, 2.77, 30.87], [0.0, 2.76, 6.84], [-1.65, 1.44, 6.97], [-3.82, 4.07, 6.97], [-0.0, 5.49, 8.31], [-2.75, 2.75, 8.44], [1.49, 6.99, 9.83], [-1.49, 3.99, 9.83], [2.75, 5.49, 11.0], [0.0, 8.23, 11.02], [-4.26, 4.26, 12.21], [-1.24, 1.24, 12.21], [-2.75, 2.75, 13.62], [0.0, 5.49, 13.62], [-1.24, 4.26, 15.03], [1.24, 6.73, 15.03], [-5.49, 2.75, 16.23], [2.75, 5.49, 16.23], [-1.51, 1.51, 17.43], [-3.98, 3.98, 17.43], [0.0, 5.49, 18.84], [-2.75, 2.75, 18.84], [1.51, 7.0, 20.25], [-1.51, 3.98, 20.25], [2.75, 5.49, 21.45], [-5.49, 2.75, 21.45], [-4.26, 4.26, 22.65], [-1.24, 1.24, 22.65], [-2.75, 2.75, 24.06], [0.0, 5.49, 24.06], [-1.24, 4.26, 25.47], [1.24, 6.73, 25.47], [-0.01, 8.24, 26.64], [2.76, 5.5, 26.68], [-1.46, 1.47, 27.9], [-4.0, 3.99, 27.82], [0.02, 5.55, 29.26], [-2.77, 2.75, 29.2], [1.56, 7.02, 30.68], [-1.64, 4.08, 30.64], [-5.39, 3.1, 31.23], [3.69, 4.18, 54.59], [-7.48, 7.1, 53.94], [0.26, 4.86, 53.89], [-7.53, 4.41, 52.89], [2.44, 5.44, 52.75], [-1.78, 6.9, 51.99], [-8.08, 7.71, 51.67], [0.54, 7.33, 51.0], [-8.22, 5.1, 50.65], [-2.83, 7.96, 50.0], [2.61, 5.26, 48.98], [-0.0, 5.15, 48.34], [-7.74, 7.37, 48.08], [0.1, 7.78, 47.29], [3.72, 4.14, 47.03], [-2.94, 8.09, 46.34], [0.67, 4.46, 46.08], [-7.96, 4.87, 45.3], [0.75, 7.08, 45.03], [-1.84, 6.98, 44.39], [3.65, 4.23, 43.37], [-7.48, 7.08, 42.73], [0.28, 4.87, 42.46], [-7.57, 4.46, 41.67], [2.54, 5.35, 41.41], [-1.78, 6.89, 40.72], [-8.14, 7.77, 40.46], [0.49, 7.37, 39.68], [-8.23, 5.15, 39.41], [-2.88, 8.01, 38.77], [2.62, 5.19, 37.78], [0.03, 5.05, 37.19], [-7.69, 7.31, 36.74], [0.12, 7.78, 36.15], [3.67, 4.18, 35.77], [-3.07, 8.17, 34.99], [0.69, 4.46, 34.88], [-8.04, 4.89, 33.92], [0.81, 7.0, 33.94], [-1.8, 6.92, 33.19], [0.94, 1.43, 54.59], [-4.73, 9.84, 53.94], [-2.48, 2.12, 53.89], [-4.78, 7.16, 52.89], [-0.31, 2.69, 52.75], [-4.52, 4.15, 51.99], [-5.33, 10.46, 51.67], [-2.21, 4.59, 51.0], [-5.48, 7.85, 50.65], [-5.58, 5.21, 50.0], [-0.13, 2.52, 48.98], [-2.75, 2.4, 48.34], [-5.0, 10.11, 48.08], [-2.65, 5.03, 47.29], [0.98, 1.4, 47.03], [-5.69, 5.35, 46.34], [-2.07, 1.72, 46.08], [-5.21, 7.62, 45.3], [-1.99, 4.34, 45.03], [-4.58, 4.23, 44.39], [0.9, 1.49, 43.37], [-4.74, 9.83, 42.73], [-2.47, 2.13, 42.46], [-4.82, 7.21, 41.67], [-0.2, 2.61, 41.41], [-4.52, 4.15, 40.72], [-5.39, 10.51, 40.46], [-2.25, 4.62, 39.68], [-5.49, 7.9, 39.41], [-5.63, 5.26, 38.77], [-0.08, 2.48, 37.73], [-2.82, 2.45, 37.11], [-4.98, 10.1, 36.78], [-2.66, 4.97, 36.13], [0.99, 1.38, 35.76], [-5.84, 5.45, 34.97], [-2.08, 1.66, 34.9], [-5.35, 7.74, 33.85], [-2.05, 4.39, 33.8], [-4.59, 4.23, 33.11]], "largest_force_eV_per_A": 0.052}, "notes_on_the_results": {"known_limit": "Our DFT code often warns that a k-mesh, which is shifted off Γ, lacks the crystal's symmetry. For 107 bulk crystals with that warning, the HSE06 gaps were within 0.1 eV of VASP's. Its effect on the slabs is untested. ", "warnings": ["Cu₂HgGeS₄'s bare levels, and so the dipole, are those of its partly filled plane, and may be far from a real surface's. So may the line-up, where the crystals hardly bond."]}, "run_times": ["structure search with the learned potential PET-MAD and D3 (200 atoms): 552 s on 16 vCPUs (AMD EPYC).", "r²SCAN+rVV10 potentials and edges of a bulk crystal in our DFT code, 2 runs (8 to 20 atoms): 6 s each on 16 vCPUs (AMD EPYC).", "HSE06 band edges of a bulk crystal in our DFT code, 2 runs (8 to 20 atoms): 14 to 18 s each on 16 vCPUs (AMD EPYC).", "r²SCAN+rVV10 relaxation of a slab in our DFT code, 3 runs (80 to 200 atoms): 56 to 356 s each on 16 vCPUs (AMD EPYC, Intel Xeon).", "r²SCAN+rVV10 single point of a slab in our DFT code, 3 runs (80 to 200 atoms): 48 to 316 s each on 16 vCPUs (AMD EPYC)."]}